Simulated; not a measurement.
{"series": "Thermal ALD on γ-TiAl(110) with Al(C2H5)3", "what_changes": "the metal's precursor", "about": "These values are gathered from the members' own records, and the series may have further members that aren't given here. A pair of members is compared in the methods that have both. The methods disagree on it if two put it in opposite orders, each by more than any stated margin, and it's otherwise too close to tell if one is within that margin. Signs are counted likewise. A percentage is null where the mean size is within the margin. Agreement between methods doesn't show that they're right.", "quantities": [{"quantity": "the lowest temperature at which the precursor by itself goes on depositing its metal, or a carbide, nitride, oxide or phosphide of it, in K", "methods_and_checks": ["Our own mean-field simulations of thermal ALD on one face of the film, every 25 °C from 50 to 650 °C, with rate constants from plane-wave DFT: rev-vdW-DF2's structures and vibrations, and each functional's single points. Doses are 10 Pa of the precursor for 2 s and 100 Pa of each co-reactant for 10 s. optB88-vdW is close kin to rev-vdW-DF2, and RPBE has no dispersion, which can give a molecule a false barrier to landing. The model has only the film's own surface and buries free carbon only where a quantity says so, so it can miss the decomposition that ends a real window. It assumes that by-products never return, so that an uphill cycle can run, that a dose of Si or B limits itself, and that just one layer of a compound film can react in a cycle, and mixes freely. It also assumes that H and a co-reactant's own species don't crowd the precursor's, though in DFT's layers they do. Many windows rest on that, so a note gives rev-vdW-DF2's value with shared crowding where it differs. Each cycle has its own list of steps, whose choice can change a carbon-bearing precursor's growth hundreds of times, and decide whether there is any. A full layer can jam, since a step's products need their whole size in it, which can give a false lack of growth. Growth can be very sensitive to those sizes: making one residue 7% smaller cut one cycle's a hundredfold, and giving fragments that differ only in H their own sizes, in place of one, moved some onsets by over 200 K, in several functionals alike. Growth counts as the film's where it's near its composition, the precursor doesn't go on depositing with its residues, and no one foreign solid stays favoured, with over one atom a nm² of its foreign elements on the face, through all the doses (in unlimited growth, the precursor's) of the last cycle, or of most of the last ones where they swing. One usually is after some dose, so a real film may be impure. Growth doesn't count as self-limited where a longer dose of the precursor, or of a co-reactant with Al or Zn, was found to raise the deposit steeply, to several layers. All four functionals put every checked deposition from a halide, a carbonyl or RuO4 too far uphill, by about half of its enthalpy's mean size, so a lack of growth, or etching, may be false even where they agree. This model missed our pass mark against published processes (70% of each outcome right, and temperatures within 50 K, better than guessing their median and 75% in order). So did an earlier version, whose cases guided its changes. It ran at its own doses, on flat faces, and is fitted to no case, but wasn't built blind to any. Growth counted, self-limited or not, at any temperature that the paper tried, unless one foreign solid stayed favoured. The figures are rev-vdW-DF2's. Its new cases are too few for a pass. Of 6 processes that grew the metal, it grew it in 3, but all of those are just old cases with one more dose. In 6 that grew an oxide or a nitride, it grew no metal, but nothing else either. For 7 precursors, its temperatures of decomposition were a mean 219 K from the published ones (42% of the absolute temperature; +162 K with its sign), or 120 K (23%; +40 K) if their carbon can become graphite, against 85 K for guessing their median. Many of the published ones are only upper bounds, and one is disputed. On the old cases, which are no test of the changes, it grew the metal in 19 of the 24 that did (RPBE in 4, and rev-vdW-DF2 in 2 if every adsorbate crowds every other), and wrongly in 3 of the 11 that didn't. It was off by 78 K (16%; +58 K) in 18 lowest reported temperatures of growth, against 47 K for guessing, and by 267 K (50%; +255 K) in 8 of decomposition, or 126 K (24%; +37 K) with graphite, against 86 K. Temperatures outside 50 to 650 °C count as those ends, and without graphite 9 of the 15 precursors didn't decompose below 650 °C. Most of the processes that grew the metal burn the ligands of Ru, Rh or Ir, and none confirms the model's growth from a chloride, or of a silicide or an aluminide. The model also missed our pass mark on published processes for Co, Cu, Ni, Pt, W and four nitrides, with no silicide or aluminide among them. They were listed beforehand, but the model was then changed after runs on closely related cycles, and a few weren't calculated. In rev-vdW-DF2 it grew the metal in 13 of 15 that did (7 if every adsorbate crowds every other, and 4 in RPBE), though two of those were only a Cu precursor's own decomposition. The count stayed at 13 until more of nitrogen's steps were added, which made it 14, but that came after these results had been seen, so the gain is no test. It grew the metal in just 2 of 12 more that had been set aside as poorer tests. It grew a conducting nitride in 2 of 10 that did, and only from 450 °C. Of 28 that gave an oxide, another nitride or nothing, it wrongly grew the conductor in 11 (4 with that crowding), and nothing in 14. With O₂ or O₃ as the only co-reactant, all 12 processes of Co, Cu, Ni and W really gave oxides, but it gave the metal in 7. It was off by a mean 122 K (23% of the absolute temperature; +89 K with its sign) in 11 lowest reported temperatures of growth, most of all on the nitrides, against 79 K for guessing their median. In 11 temperatures of decomposition, many only bounds and none on Cu or Ni, it was off by 264 K (51%; +264 K), or 135 K (26%; +84 K) with graphite, against 66 K. Those figures count as 650 °C the 2 that didn't grow below that, and the 7 that didn't decompose (1 with graphite)."], "members": [{"member": "Ti(C6H6)2", "note": "No temperature can be given in rev-vdW-DF2, r²SCAN+rVV10, optB88-vdW and RPBE. In rev-vdW-DF2 it may lie at a temperature above 673 K whose equations couldn't be integrated. The precursor's carbon has no sink in the model's main runs, so any that stays shuts the face, and limits the growth by assumption. A lack of deposition by the precursor alone, or a window's upper end, is therefore no sign that it's stable. In the other limit, if its carbon can also become graphite with no barrier, which may be too easy, the precursor alone first goes on depositing at 325 °C in rev-vdW-DF2. Only bare C atoms and chains become graphite, so any other fragments can jam the face, and delay that by over 100 K. Near or below the simulated amounts of C*, DFT's layers rebuild the face or react, so their saturation is unsure, and a real face may go on reacting."}, {"member": "Ti(CH3)Cl3", "note": "No temperature can be given in rev-vdW-DF2 and optB88-vdW. With shared crowding, 523 K. Any metal from the precursor by itself grows at this compound face's rates, though it would soon cover the face, so such growth may be false. The precursor's carbon has no sink in the model's main runs, so any that stays shuts the face, and limits the growth by assumption. A lack of deposition by the precursor alone, or a window's upper end, is therefore no sign that it's stable. In the other limit, if its carbon can also become graphite with no barrier, which may be too easy, the precursor alone first goes on depositing at 175 °C in rev-vdW-DF2. Only bare C atoms and chains become graphite, so any other fragments can jam the face, and delay that by over 100 K. TiCl3 leaves as fast as its vapour pressure in the model allows at 200 °C in r²SCAN+rVV10. That rate is an upper bound, and the pressure can be several powers of ten off, so any etching, onset or end of growth there is unsure. Near or below the simulated amounts of C*, DFT's layers rebuild the face or react, so their saturation is unsure, and a real face may go on reacting."}, {"member": "Ti(CH3CH(CH3)O)4", "note": "No temperature can be given in rev-vdW-DF2, r²SCAN+rVV10, optB88-vdW and RPBE. The precursor's carbon has no sink in the model's main runs, so any that stays shuts the face, and limits the growth by assumption. A lack of deposition by the precursor alone, or a window's upper end, is therefore no sign that it's stable. In the other limit, if its carbon can also become graphite with no barrier, which may be too easy, the precursor alone still stops up to 650 °C in rev-vdW-DF2. Other residues, or fragments that don't reach bare C, can still shut the face, so that is no sign of stability either. Near or below the simulated amounts of C* and O*, DFT's layers rebuild the face or react, so their saturation is unsure, and a real face may go on reacting."}, {"member": "Ti(N(CH3)2)2Cl2", "note": "No temperature can be given in r²SCAN+rVV10 and RPBE. With shared crowding, 648 K. Any metal from the precursor by itself grows at this compound face's rates, though it would soon cover the face, so such growth may be false. The precursor's carbon has no sink in the model's main runs, so any that stays shuts the face, and limits the growth by assumption. A lack of deposition by the precursor alone, or a window's upper end, is therefore no sign that it's stable. In the other limit, if its carbon can also become graphite with no barrier, which may be too easy, the precursor alone first goes on depositing at 400 °C in rev-vdW-DF2. Only bare C atoms and chains become graphite, so any other fragments can jam the face, and delay that by over 100 K. Near or below the simulated amounts of C*, DFT's layers rebuild the face or react, so their saturation is unsure, and a real face may go on reacting.", "rev-vdW-DF2": 873.0, "optB88-vdW": 773.0}, {"member": "Ti(N(CH3)2)3Cp", "note": "No temperature can be given in rev-vdW-DF2, r²SCAN+rVV10, optB88-vdW and RPBE. In rev-vdW-DF2 it may lie at a temperature above 673 K whose equations couldn't be integrated. The precursor's carbon has no sink in the model's main runs, so any that stays shuts the face, and limits the growth by assumption. A lack of deposition by the precursor alone, or a window's upper end, is therefore no sign that it's stable. In the other limit, if its carbon can also become graphite with no barrier, which may be too easy, the precursor alone still stops up to 650 °C in rev-vdW-DF2. Other residues, or fragments that don't reach bare C, can still shut the face, so that is no sign of stability either. Near or below the simulated amounts of C*, DFT's layers rebuild the face or react, so their saturation is unsure, and a real face may go on reacting."}, {"member": "Ti(N(CH3)2)4", "note": "No temperature can be given in rev-vdW-DF2, r²SCAN+rVV10, optB88-vdW and RPBE. The precursor's carbon has no sink in the model's main runs, so any that stays shuts the face, and limits the growth by assumption. A lack of deposition by the precursor alone, or a window's upper end, is therefore no sign that it's stable. In the other limit, if its carbon can also become graphite with no barrier, which may be too easy, the precursor alone still stops up to 650 °C in rev-vdW-DF2. Other residues, or fragments that don't reach bare C, can still shut the face, so that is no sign of stability either. Near or below the simulated amounts of C*, DFT's layers rebuild the face or react, so their saturation is unsure, and a real face may go on reacting."}, {"member": "TiBr4", "note": "None up to 923 K in rev-vdW-DF2, r²SCAN+rVV10, optB88-vdW and RPBE. TiBr3 leaves as fast as its vapour pressure in the model allows at 200 °C in r²SCAN+rVV10; 200 to 225 °C in optB88-vdW. That rate is an upper bound, and the pressure can be several powers of ten off, so any etching, onset or end of growth there is unsure."}, {"member": "TiCl4", "note": "None up to 923 K in rev-vdW-DF2, r²SCAN+rVV10, optB88-vdW and RPBE. TiCl3 leaves as fast as its vapour pressure in the model allows at 175 to 200 °C in rev-vdW-DF2; 200 °C in r²SCAN+rVV10; 225 °C in optB88-vdW. That rate is an upper bound, and the pressure can be several powers of ten off, so any etching, onset or end of growth there is unsure. Near or below the simulated amounts of Cl*, DFT's layers rebuild the face or react, so their saturation is unsure, and a real face may go on reacting."}, {"member": "TiCpCl3", "note": "No temperature can be given in rev-vdW-DF2, r²SCAN+rVV10, optB88-vdW and RPBE. In rev-vdW-DF2 it may lie at a temperature above 673 K whose equations couldn't be integrated. The precursor's carbon has no sink in the model's main runs, so any that stays shuts the face, and limits the growth by assumption. A lack of deposition by the precursor alone, or a window's upper end, is therefore no sign that it's stable. In the other limit, if its carbon can also become graphite with no barrier, which may be too easy, the precursor alone first goes on depositing at 425 °C in rev-vdW-DF2. Only bare C atoms and chains become graphite, so any other fragments can jam the face, and delay that by over 100 K. Near or below the simulated amounts of C*, DFT's layers rebuild the face or react, so their saturation is unsure, and a real face may go on reacting."}, {"member": "TiF4", "note": "None up to 923 K in rev-vdW-DF2, r²SCAN+rVV10, optB88-vdW and RPBE. AlF or AlF3 or TiF3 leaves as fast as its vapour pressure in the model allows at 275 to 300 and 375 °C in rev-vdW-DF2; 375 to 450 and 500 °C in r²SCAN+rVV10; 325 to 350 °C in optB88-vdW. That rate is an upper bound, and the pressure can be several powers of ten off, so any etching, onset or end of growth there is unsure."}, {"member": "TiI4", "note": "None up to 923 K in rev-vdW-DF2, r²SCAN+rVV10, optB88-vdW and RPBE. TiI3 (which is assumed to be as volatile as TiBr3) leaves as fast as its vapour pressure in the model allows at 200 to 225 °C in r²SCAN+rVV10; 200 to 225 °C in optB88-vdW. That rate is an upper bound, and the pressure can be several powers of ten off, so any etching, onset or end of growth there is unsure."}]}, {"quantity": "the lowest temperature at which one dose of the precursor by itself leaves a C atom a nm² in broken ligands, in K", "methods_and_checks": ["Our own mean-field simulations of thermal ALD on one face of the film, every 25 °C from 50 to 650 °C, with rate constants from plane-wave DFT: rev-vdW-DF2's structures and vibrations, and each functional's single points. Doses are 10 Pa of the precursor for 2 s and 100 Pa of each co-reactant for 10 s. optB88-vdW is close kin to rev-vdW-DF2, and RPBE has no dispersion, which can give a molecule a false barrier to landing. The model has only the film's own surface and buries free carbon only where a quantity says so, so it can miss the decomposition that ends a real window. It assumes that by-products never return, so that an uphill cycle can run, that a dose of Si or B limits itself, and that just one layer of a compound film can react in a cycle, and mixes freely. It also assumes that H and a co-reactant's own species don't crowd the precursor's, though in DFT's layers they do. Many windows rest on that, so a note gives rev-vdW-DF2's value with shared crowding where it differs. Each cycle has its own list of steps, whose choice can change a carbon-bearing precursor's growth hundreds of times, and decide whether there is any. A full layer can jam, since a step's products need their whole size in it, which can give a false lack of growth. Growth can be very sensitive to those sizes: making one residue 7% smaller cut one cycle's a hundredfold, and giving fragments that differ only in H their own sizes, in place of one, moved some onsets by over 200 K, in several functionals alike. Growth counts as the film's where it's near its composition, the precursor doesn't go on depositing with its residues, and no one foreign solid stays favoured, with over one atom a nm² of its foreign elements on the face, through all the doses (in unlimited growth, the precursor's) of the last cycle, or of most of the last ones where they swing. One usually is after some dose, so a real film may be impure. Growth doesn't count as self-limited where a longer dose of the precursor, or of a co-reactant with Al or Zn, was found to raise the deposit steeply, to several layers. All four functionals put every checked deposition from a halide, a carbonyl or RuO4 too far uphill, by about half of its enthalpy's mean size, so a lack of growth, or etching, may be false even where they agree. This model missed our pass mark against published processes (70% of each outcome right, and temperatures within 50 K, better than guessing their median and 75% in order). So did an earlier version, whose cases guided its changes. It ran at its own doses, on flat faces, and is fitted to no case, but wasn't built blind to any. Growth counted, self-limited or not, at any temperature that the paper tried, unless one foreign solid stayed favoured. The figures are rev-vdW-DF2's. Its new cases are too few for a pass. Of 6 processes that grew the metal, it grew it in 3, but all of those are just old cases with one more dose. In 6 that grew an oxide or a nitride, it grew no metal, but nothing else either. For 7 precursors, its temperatures of decomposition were a mean 219 K from the published ones (42% of the absolute temperature; +162 K with its sign), or 120 K (23%; +40 K) if their carbon can become graphite, against 85 K for guessing their median. Many of the published ones are only upper bounds, and one is disputed. On the old cases, which are no test of the changes, it grew the metal in 19 of the 24 that did (RPBE in 4, and rev-vdW-DF2 in 2 if every adsorbate crowds every other), and wrongly in 3 of the 11 that didn't. It was off by 78 K (16%; +58 K) in 18 lowest reported temperatures of growth, against 47 K for guessing, and by 267 K (50%; +255 K) in 8 of decomposition, or 126 K (24%; +37 K) with graphite, against 86 K. Temperatures outside 50 to 650 °C count as those ends, and without graphite 9 of the 15 precursors didn't decompose below 650 °C. Most of the processes that grew the metal burn the ligands of Ru, Rh or Ir, and none confirms the model's growth from a chloride, or of a silicide or an aluminide. The model also missed our pass mark on published processes for Co, Cu, Ni, Pt, W and four nitrides, with no silicide or aluminide among them. They were listed beforehand, but the model was then changed after runs on closely related cycles, and a few weren't calculated. In rev-vdW-DF2 it grew the metal in 13 of 15 that did (7 if every adsorbate crowds every other, and 4 in RPBE), though two of those were only a Cu precursor's own decomposition. The count stayed at 13 until more of nitrogen's steps were added, which made it 14, but that came after these results had been seen, so the gain is no test. It grew the metal in just 2 of 12 more that had been set aside as poorer tests. It grew a conducting nitride in 2 of 10 that did, and only from 450 °C. Of 28 that gave an oxide, another nitride or nothing, it wrongly grew the conductor in 11 (4 with that crowding), and nothing in 14. With O₂ or O₃ as the only co-reactant, all 12 processes of Co, Cu, Ni and W really gave oxides, but it gave the metal in 7. It was off by a mean 122 K (23% of the absolute temperature; +89 K with its sign) in 11 lowest reported temperatures of growth, most of all on the nitrides, against 79 K for guessing their median. In 11 temperatures of decomposition, many only bounds and none on Cu or Ni, it was off by 264 K (51%; +264 K), or 135 K (26%; +84 K) with graphite, against 66 K. Those figures count as 650 °C the 2 that didn't grow below that, and the 7 that didn't decompose (1 with graphite)."], "members": [{"member": "Ti(C6H6)2", "note": "None up to 923 K in RPBE. Perhaps lower in rev-vdW-DF2, r²SCAN+rVV10 and optB88-vdW. The precursor's carbon has no sink in the model's main runs, so any that stays shuts the face, and limits the growth by assumption. A lack of deposition by the precursor alone, or a window's upper end, is therefore no sign that it's stable. In the other limit, if its carbon can also become graphite with no barrier, which may be too easy, the precursor alone first goes on depositing at 325 °C in rev-vdW-DF2. Only bare C atoms and chains become graphite, so any other fragments can jam the face, and delay that by over 100 K. Near or below the simulated amounts of C*, DFT's layers rebuild the face or react, so their saturation is unsure, and a real face may go on reacting.", "rev-vdW-DF2": 323.0, "r²SCAN+rVV10": 323.0, "optB88-vdW": 323.0}, {"member": "Ti(CH3)Cl3", "note": "Any metal from the precursor by itself grows at this compound face's rates, though it would soon cover the face, so such growth may be false. The precursor's carbon has no sink in the model's main runs, so any that stays shuts the face, and limits the growth by assumption. A lack of deposition by the precursor alone, or a window's upper end, is therefore no sign that it's stable. In the other limit, if its carbon can also become graphite with no barrier, which may be too easy, the precursor alone first goes on depositing at 175 °C in rev-vdW-DF2. Only bare C atoms and chains become graphite, so any other fragments can jam the face, and delay that by over 100 K. TiCl3 leaves as fast as its vapour pressure in the model allows at 200 °C in r²SCAN+rVV10. That rate is an upper bound, and the pressure can be several powers of ten off, so any etching, onset or end of growth there is unsure. Near or below the simulated amounts of C*, DFT's layers rebuild the face or react, so their saturation is unsure, and a real face may go on reacting."}, {"member": "Ti(CH3CH(CH3)O)4", "note": "None up to 923 K in RPBE. With shared crowding, 348 K. The precursor's carbon has no sink in the model's main runs, so any that stays shuts the face, and limits the growth by assumption. A lack of deposition by the precursor alone, or a window's upper end, is therefore no sign that it's stable. In the other limit, if its carbon can also become graphite with no barrier, which may be too easy, the precursor alone still stops up to 650 °C in rev-vdW-DF2. Other residues, or fragments that don't reach bare C, can still shut the face, so that is no sign of stability either. Near or below the simulated amounts of C* and O*, DFT's layers rebuild the face or react, so their saturation is unsure, and a real face may go on reacting.", "rev-vdW-DF2": 498.0, "r²SCAN+rVV10": 573.0, "optB88-vdW": 523.0}, {"member": "Ti(N(CH3)2)2Cl2", "note": "None up to 923 K in RPBE. Perhaps lower in rev-vdW-DF2, r²SCAN+rVV10 and optB88-vdW. Any metal from the precursor by itself grows at this compound face's rates, though it would soon cover the face, so such growth may be false. The precursor's carbon has no sink in the model's main runs, so any that stays shuts the face, and limits the growth by assumption. A lack of deposition by the precursor alone, or a window's upper end, is therefore no sign that it's stable. In the other limit, if its carbon can also become graphite with no barrier, which may be too easy, the precursor alone first goes on depositing at 400 °C in rev-vdW-DF2. Only bare C atoms and chains become graphite, so any other fragments can jam the face, and delay that by over 100 K. Near or below the simulated amounts of C*, DFT's layers rebuild the face or react, so their saturation is unsure, and a real face may go on reacting.", "rev-vdW-DF2": 323.0, "r²SCAN+rVV10": 323.0, "optB88-vdW": 323.0}, {"member": "Ti(N(CH3)2)3Cp", "note": "None up to 923 K in RPBE. Perhaps lower in rev-vdW-DF2 and r²SCAN+rVV10. With shared crowding, 348 K. The precursor's carbon has no sink in the model's main runs, so any that stays shuts the face, and limits the growth by assumption. A lack of deposition by the precursor alone, or a window's upper end, is therefore no sign that it's stable. In the other limit, if its carbon can also become graphite with no barrier, which may be too easy, the precursor alone still stops up to 650 °C in rev-vdW-DF2. Other residues, or fragments that don't reach bare C, can still shut the face, so that is no sign of stability either. Near or below the simulated amounts of C*, DFT's layers rebuild the face or react, so their saturation is unsure, and a real face may go on reacting.", "rev-vdW-DF2": 323.0, "r²SCAN+rVV10": 323.0, "optB88-vdW": 348.0}, {"member": "Ti(N(CH3)2)4", "note": "None up to 923 K in RPBE. The precursor's carbon has no sink in the model's main runs, so any that stays shuts the face, and limits the growth by assumption. A lack of deposition by the precursor alone, or a window's upper end, is therefore no sign that it's stable. In the other limit, if its carbon can also become graphite with no barrier, which may be too easy, the precursor alone still stops up to 650 °C in rev-vdW-DF2. Other residues, or fragments that don't reach bare C, can still shut the face, so that is no sign of stability either. Near or below the simulated amounts of C*, DFT's layers rebuild the face or react, so their saturation is unsure, and a real face may go on reacting."}, {"member": "TiCpCl3", "note": "None up to 923 K in RPBE. With shared crowding, 698 K. The precursor's carbon has no sink in the model's main runs, so any that stays shuts the face, and limits the growth by assumption. A lack of deposition by the precursor alone, or a window's upper end, is therefore no sign that it's stable. In the other limit, if its carbon can also become graphite with no barrier, which may be too easy, the precursor alone first goes on depositing at 425 °C in rev-vdW-DF2. Only bare C atoms and chains become graphite, so any other fragments can jam the face, and delay that by over 100 K. Near or below the simulated amounts of C*, DFT's layers rebuild the face or react, so their saturation is unsure, and a real face may go on reacting.", "rev-vdW-DF2": 548.0, "r²SCAN+rVV10": 573.0, "optB88-vdW": 573.0}]}, {"quantity": "the lowest temperature at which the precursor by itself goes on depositing if its carbon can also become graphite with no barrier, in K", "methods_and_checks": ["Our own mean-field simulations of thermal ALD on one face of the film, every 25 °C from 50 to 650 °C, with rate constants from plane-wave DFT: rev-vdW-DF2's structures and vibrations, and each functional's single points. Doses are 10 Pa of the precursor for 2 s and 100 Pa of each co-reactant for 10 s. optB88-vdW is close kin to rev-vdW-DF2, and RPBE has no dispersion, which can give a molecule a false barrier to landing. The model has only the film's own surface and buries free carbon only where a quantity says so, so it can miss the decomposition that ends a real window. It assumes that by-products never return, so that an uphill cycle can run, that a dose of Si or B limits itself, and that just one layer of a compound film can react in a cycle, and mixes freely. It also assumes that H and a co-reactant's own species don't crowd the precursor's, though in DFT's layers they do. Many windows rest on that, so a note gives rev-vdW-DF2's value with shared crowding where it differs. Each cycle has its own list of steps, whose choice can change a carbon-bearing precursor's growth hundreds of times, and decide whether there is any. A full layer can jam, since a step's products need their whole size in it, which can give a false lack of growth. Growth can be very sensitive to those sizes: making one residue 7% smaller cut one cycle's a hundredfold, and giving fragments that differ only in H their own sizes, in place of one, moved some onsets by over 200 K, in several functionals alike. Growth counts as the film's where it's near its composition, the precursor doesn't go on depositing with its residues, and no one foreign solid stays favoured, with over one atom a nm² of its foreign elements on the face, through all the doses (in unlimited growth, the precursor's) of the last cycle, or of most of the last ones where they swing. One usually is after some dose, so a real film may be impure. Growth doesn't count as self-limited where a longer dose of the precursor, or of a co-reactant with Al or Zn, was found to raise the deposit steeply, to several layers. All four functionals put every checked deposition from a halide, a carbonyl or RuO4 too far uphill, by about half of its enthalpy's mean size, so a lack of growth, or etching, may be false even where they agree. This model missed our pass mark against published processes (70% of each outcome right, and temperatures within 50 K, better than guessing their median and 75% in order). So did an earlier version, whose cases guided its changes. It ran at its own doses, on flat faces, and is fitted to no case, but wasn't built blind to any. Growth counted, self-limited or not, at any temperature that the paper tried, unless one foreign solid stayed favoured. The figures are rev-vdW-DF2's. Its new cases are too few for a pass. Of 6 processes that grew the metal, it grew it in 3, but all of those are just old cases with one more dose. In 6 that grew an oxide or a nitride, it grew no metal, but nothing else either. For 7 precursors, its temperatures of decomposition were a mean 219 K from the published ones (42% of the absolute temperature; +162 K with its sign), or 120 K (23%; +40 K) if their carbon can become graphite, against 85 K for guessing their median. Many of the published ones are only upper bounds, and one is disputed. On the old cases, which are no test of the changes, it grew the metal in 19 of the 24 that did (RPBE in 4, and rev-vdW-DF2 in 2 if every adsorbate crowds every other), and wrongly in 3 of the 11 that didn't. It was off by 78 K (16%; +58 K) in 18 lowest reported temperatures of growth, against 47 K for guessing, and by 267 K (50%; +255 K) in 8 of decomposition, or 126 K (24%; +37 K) with graphite, against 86 K. Temperatures outside 50 to 650 °C count as those ends, and without graphite 9 of the 15 precursors didn't decompose below 650 °C. Most of the processes that grew the metal burn the ligands of Ru, Rh or Ir, and none confirms the model's growth from a chloride, or of a silicide or an aluminide. The model also missed our pass mark on published processes for Co, Cu, Ni, Pt, W and four nitrides, with no silicide or aluminide among them. They were listed beforehand, but the model was then changed after runs on closely related cycles, and a few weren't calculated. In rev-vdW-DF2 it grew the metal in 13 of 15 that did (7 if every adsorbate crowds every other, and 4 in RPBE), though two of those were only a Cu precursor's own decomposition. The count stayed at 13 until more of nitrogen's steps were added, which made it 14, but that came after these results had been seen, so the gain is no test. It grew the metal in just 2 of 12 more that had been set aside as poorer tests. It grew a conducting nitride in 2 of 10 that did, and only from 450 °C. Of 28 that gave an oxide, another nitride or nothing, it wrongly grew the conductor in 11 (4 with that crowding), and nothing in 14. With O₂ or O₃ as the only co-reactant, all 12 processes of Co, Cu, Ni and W really gave oxides, but it gave the metal in 7. It was off by a mean 122 K (23% of the absolute temperature; +89 K with its sign) in 11 lowest reported temperatures of growth, most of all on the nitrides, against 79 K for guessing their median. In 11 temperatures of decomposition, many only bounds and none on Cu or Ni, it was off by 264 K (51%; +264 K), or 135 K (26%; +84 K) with graphite, against 66 K. Those figures count as 650 °C the 2 that didn't grow below that, and the 7 that didn't decompose (1 with graphite)."], "members": [{"member": "Ti(C6H6)2", "note": "No temperature can be given in RPBE. With shared crowding, 648 K. The precursor's carbon has no sink in the model's main runs, so any that stays shuts the face, and limits the growth by assumption. A lack of deposition by the precursor alone, or a window's upper end, is therefore no sign that it's stable. In the other limit, if its carbon can also become graphite with no barrier, which may be too easy, the precursor alone first goes on depositing at 325 °C in rev-vdW-DF2. Only bare C atoms and chains become graphite, so any other fragments can jam the face, and delay that by over 100 K. Near or below the simulated amounts of C*, DFT's layers rebuild the face or react, so their saturation is unsure, and a real face may go on reacting.", "rev-vdW-DF2": 598.0, "r²SCAN+rVV10": 648.0, "optB88-vdW": 598.0}, {"member": "Ti(CH3)Cl3", "note": "With shared crowding, 498 K. Any metal from the precursor by itself grows at this compound face's rates, though it would soon cover the face, so such growth may be false. The precursor's carbon has no sink in the model's main runs, so any that stays shuts the face, and limits the growth by assumption. A lack of deposition by the precursor alone, or a window's upper end, is therefore no sign that it's stable. In the other limit, if its carbon can also become graphite with no barrier, which may be too easy, the precursor alone first goes on depositing at 175 °C in rev-vdW-DF2. Only bare C atoms and chains become graphite, so any other fragments can jam the face, and delay that by over 100 K. TiCl3 leaves as fast as its vapour pressure in the model allows at 200 °C in r²SCAN+rVV10. That rate is an upper bound, and the pressure can be several powers of ten off, so any etching, onset or end of growth there is unsure. Near or below the simulated amounts of C*, DFT's layers rebuild the face or react, so their saturation is unsure, and a real face may go on reacting.", "rev-vdW-DF2": 448.0, "optB88-vdW": 448.0}, {"member": "Ti(CH3CH(CH3)O)4", "note": "No temperature can be given in rev-vdW-DF2, r²SCAN+rVV10, optB88-vdW and RPBE. The precursor's carbon has no sink in the model's main runs, so any that stays shuts the face, and limits the growth by assumption. A lack of deposition by the precursor alone, or a window's upper end, is therefore no sign that it's stable. In the other limit, if its carbon can also become graphite with no barrier, which may be too easy, the precursor alone still stops up to 650 °C in rev-vdW-DF2. Other residues, or fragments that don't reach bare C, can still shut the face, so that is no sign of stability either. Near or below the simulated amounts of C* and O*, DFT's layers rebuild the face or react, so their saturation is unsure, and a real face may go on reacting."}, {"member": "Ti(N(CH3)2)2Cl2", "note": "No temperature can be given in RPBE. With shared crowding, 623 K. Any metal from the precursor by itself grows at this compound face's rates, though it would soon cover the face, so such growth may be false. The precursor's carbon has no sink in the model's main runs, so any that stays shuts the face, and limits the growth by assumption. A lack of deposition by the precursor alone, or a window's upper end, is therefore no sign that it's stable. In the other limit, if its carbon can also become graphite with no barrier, which may be too easy, the precursor alone first goes on depositing at 400 °C in rev-vdW-DF2. Only bare C atoms and chains become graphite, so any other fragments can jam the face, and delay that by over 100 K. Near or below the simulated amounts of C*, DFT's layers rebuild the face or react, so their saturation is unsure, and a real face may go on reacting.", "rev-vdW-DF2": 673.0, "r²SCAN+rVV10": 798.0, "optB88-vdW": 648.0}, {"member": "Ti(N(CH3)2)3Cp", "note": "No temperature can be given in rev-vdW-DF2, r²SCAN+rVV10, optB88-vdW and RPBE. In rev-vdW-DF2 it may lie at a temperature above 673 K whose equations couldn't be integrated. The precursor's carbon has no sink in the model's main runs, so any that stays shuts the face, and limits the growth by assumption. A lack of deposition by the precursor alone, or a window's upper end, is therefore no sign that it's stable. In the other limit, if its carbon can also become graphite with no barrier, which may be too easy, the precursor alone still stops up to 650 °C in rev-vdW-DF2. Other residues, or fragments that don't reach bare C, can still shut the face, so that is no sign of stability either. Near or below the simulated amounts of C*, DFT's layers rebuild the face or react, so their saturation is unsure, and a real face may go on reacting."}, {"member": "Ti(N(CH3)2)4", "note": "No temperature can be given in rev-vdW-DF2, r²SCAN+rVV10, optB88-vdW and RPBE. The precursor's carbon has no sink in the model's main runs, so any that stays shuts the face, and limits the growth by assumption. A lack of deposition by the precursor alone, or a window's upper end, is therefore no sign that it's stable. In the other limit, if its carbon can also become graphite with no barrier, which may be too easy, the precursor alone still stops up to 650 °C in rev-vdW-DF2. Other residues, or fragments that don't reach bare C, can still shut the face, so that is no sign of stability either. Near or below the simulated amounts of C*, DFT's layers rebuild the face or react, so their saturation is unsure, and a real face may go on reacting."}, {"member": "TiCpCl3", "note": "No temperature can be given in RPBE. With shared crowding, 723 K. The precursor's carbon has no sink in the model's main runs, so any that stays shuts the face, and limits the growth by assumption. A lack of deposition by the precursor alone, or a window's upper end, is therefore no sign that it's stable. In the other limit, if its carbon can also become graphite with no barrier, which may be too easy, the precursor alone first goes on depositing at 425 °C in rev-vdW-DF2. Only bare C atoms and chains become graphite, so any other fragments can jam the face, and delay that by over 100 K. Near or below the simulated amounts of C*, DFT's layers rebuild the face or react, so their saturation is unsure, and a real face may go on reacting.", "rev-vdW-DF2": 698.0, "r²SCAN+rVV10": 773.0, "optB88-vdW": 698.0}]}, {"quantity": "the width of the film's window of self-limited growth up to 400 °C, in K (25 for each temperature in it)", "methods_and_checks": ["Our own mean-field simulations of thermal ALD on one face of the film, every 25 °C from 50 to 650 °C, with rate constants from plane-wave DFT: rev-vdW-DF2's structures and vibrations, and each functional's single points. Doses are 10 Pa of the precursor for 2 s and 100 Pa of each co-reactant for 10 s. optB88-vdW is close kin to rev-vdW-DF2, and RPBE has no dispersion, which can give a molecule a false barrier to landing. The model has only the film's own surface and buries free carbon only where a quantity says so, so it can miss the decomposition that ends a real window. It assumes that by-products never return, so that an uphill cycle can run, that a dose of Si or B limits itself, and that just one layer of a compound film can react in a cycle, and mixes freely. It also assumes that H and a co-reactant's own species don't crowd the precursor's, though in DFT's layers they do. Many windows rest on that, so a note gives rev-vdW-DF2's value with shared crowding where it differs. Each cycle has its own list of steps, whose choice can change a carbon-bearing precursor's growth hundreds of times, and decide whether there is any. A full layer can jam, since a step's products need their whole size in it, which can give a false lack of growth. Growth can be very sensitive to those sizes: making one residue 7% smaller cut one cycle's a hundredfold, and giving fragments that differ only in H their own sizes, in place of one, moved some onsets by over 200 K, in several functionals alike. Growth counts as the film's where it's near its composition, the precursor doesn't go on depositing with its residues, and no one foreign solid stays favoured, with over one atom a nm² of its foreign elements on the face, through all the doses (in unlimited growth, the precursor's) of the last cycle, or of most of the last ones where they swing. One usually is after some dose, so a real film may be impure. Growth doesn't count as self-limited where a longer dose of the precursor, or of a co-reactant with Al or Zn, was found to raise the deposit steeply, to several layers. All four functionals put every checked deposition from a halide, a carbonyl or RuO4 too far uphill, by about half of its enthalpy's mean size, so a lack of growth, or etching, may be false even where they agree. This model missed our pass mark against published processes (70% of each outcome right, and temperatures within 50 K, better than guessing their median and 75% in order). So did an earlier version, whose cases guided its changes. It ran at its own doses, on flat faces, and is fitted to no case, but wasn't built blind to any. Growth counted, self-limited or not, at any temperature that the paper tried, unless one foreign solid stayed favoured. The figures are rev-vdW-DF2's. Its new cases are too few for a pass. Of 6 processes that grew the metal, it grew it in 3, but all of those are just old cases with one more dose. In 6 that grew an oxide or a nitride, it grew no metal, but nothing else either. For 7 precursors, its temperatures of decomposition were a mean 219 K from the published ones (42% of the absolute temperature; +162 K with its sign), or 120 K (23%; +40 K) if their carbon can become graphite, against 85 K for guessing their median. Many of the published ones are only upper bounds, and one is disputed. On the old cases, which are no test of the changes, it grew the metal in 19 of the 24 that did (RPBE in 4, and rev-vdW-DF2 in 2 if every adsorbate crowds every other), and wrongly in 3 of the 11 that didn't. It was off by 78 K (16%; +58 K) in 18 lowest reported temperatures of growth, against 47 K for guessing, and by 267 K (50%; +255 K) in 8 of decomposition, or 126 K (24%; +37 K) with graphite, against 86 K. Temperatures outside 50 to 650 °C count as those ends, and without graphite 9 of the 15 precursors didn't decompose below 650 °C. Most of the processes that grew the metal burn the ligands of Ru, Rh or Ir, and none confirms the model's growth from a chloride, or of a silicide or an aluminide. The model also missed our pass mark on published processes for Co, Cu, Ni, Pt, W and four nitrides, with no silicide or aluminide among them. They were listed beforehand, but the model was then changed after runs on closely related cycles, and a few weren't calculated. In rev-vdW-DF2 it grew the metal in 13 of 15 that did (7 if every adsorbate crowds every other, and 4 in RPBE), though two of those were only a Cu precursor's own decomposition. The count stayed at 13 until more of nitrogen's steps were added, which made it 14, but that came after these results had been seen, so the gain is no test. It grew the metal in just 2 of 12 more that had been set aside as poorer tests. It grew a conducting nitride in 2 of 10 that did, and only from 450 °C. Of 28 that gave an oxide, another nitride or nothing, it wrongly grew the conductor in 11 (4 with that crowding), and nothing in 14. With O₂ or O₃ as the only co-reactant, all 12 processes of Co, Cu, Ni and W really gave oxides, but it gave the metal in 7. It was off by a mean 122 K (23% of the absolute temperature; +89 K with its sign) in 11 lowest reported temperatures of growth, most of all on the nitrides, against 79 K for guessing their median. In 11 temperatures of decomposition, many only bounds and none on Cu or Ni, it was off by 264 K (51%; +264 K), or 135 K (26%; +84 K) with graphite, against 66 K. Those figures count as 650 °C the 2 that didn't grow below that, and the 7 that didn't decompose (1 with graphite)."], "members": [{"member": "Ti(C6H6)2", "note": "The precursor's carbon has no sink in the model's main runs, so any that stays shuts the face, and limits the growth by assumption. A lack of deposition by the precursor alone, or a window's upper end, is therefore no sign that it's stable. In the other limit, if its carbon can also become graphite with no barrier, which may be too easy, the precursor alone first goes on depositing at 325 °C in rev-vdW-DF2. Only bare C atoms and chains become graphite, so any other fragments can jam the face, and delay that by over 100 K. Near or below the simulated amounts of C*, DFT's layers rebuild the face or react, so their saturation is unsure, and a real face may go on reacting.", "rev-vdW-DF2": 0.0, "r²SCAN+rVV10": 0.0, "optB88-vdW": 0.0, "RPBE": 0.0}, {"member": "Ti(CH3)Cl3", "note": "Any metal from the precursor by itself grows at this compound face's rates, though it would soon cover the face, so such growth may be false. The precursor's carbon has no sink in the model's main runs, so any that stays shuts the face, and limits the growth by assumption. A lack of deposition by the precursor alone, or a window's upper end, is therefore no sign that it's stable. In the other limit, if its carbon can also become graphite with no barrier, which may be too easy, the precursor alone first goes on depositing at 175 °C in rev-vdW-DF2. Only bare C atoms and chains become graphite, so any other fragments can jam the face, and delay that by over 100 K. TiCl3 leaves as fast as its vapour pressure in the model allows at 200 °C in r²SCAN+rVV10. That rate is an upper bound, and the pressure can be several powers of ten off, so any etching, onset or end of growth there is unsure. Near or below the simulated amounts of C*, DFT's layers rebuild the face or react, so their saturation is unsure, and a real face may go on reacting.", "rev-vdW-DF2": 0.0, "r²SCAN+rVV10": 0.0, "optB88-vdW": 0.0, "RPBE": 0.0}, {"member": "Ti(CH3CH(CH3)O)4", "note": "The precursor's carbon has no sink in the model's main runs, so any that stays shuts the face, and limits the growth by assumption. A lack of deposition by the precursor alone, or a window's upper end, is therefore no sign that it's stable. In the other limit, if its carbon can also become graphite with no barrier, which may be too easy, the precursor alone still stops up to 650 °C in rev-vdW-DF2. Other residues, or fragments that don't reach bare C, can still shut the face, so that is no sign of stability either. Near or below the simulated amounts of C* and O*, DFT's layers rebuild the face or react, so their saturation is unsure, and a real face may go on reacting.", "rev-vdW-DF2": 0.0, "r²SCAN+rVV10": 0.0, "optB88-vdW": 0.0, "RPBE": 0.0}, {"member": "Ti(N(CH3)2)2Cl2", "note": "Any metal from the precursor by itself grows at this compound face's rates, though it would soon cover the face, so such growth may be false. The precursor's carbon has no sink in the model's main runs, so any that stays shuts the face, and limits the growth by assumption. A lack of deposition by the precursor alone, or a window's upper end, is therefore no sign that it's stable. In the other limit, if its carbon can also become graphite with no barrier, which may be too easy, the precursor alone first goes on depositing at 400 °C in rev-vdW-DF2. Only bare C atoms and chains become graphite, so any other fragments can jam the face, and delay that by over 100 K. Near or below the simulated amounts of C*, DFT's layers rebuild the face or react, so their saturation is unsure, and a real face may go on reacting.", "rev-vdW-DF2": 0.0, "r²SCAN+rVV10": 0.0, "optB88-vdW": 0.0, "RPBE": 0.0}, {"member": "Ti(N(CH3)2)3Cp", "note": "The precursor's carbon has no sink in the model's main runs, so any that stays shuts the face, and limits the growth by assumption. A lack of deposition by the precursor alone, or a window's upper end, is therefore no sign that it's stable. In the other limit, if its carbon can also become graphite with no barrier, which may be too easy, the precursor alone still stops up to 650 °C in rev-vdW-DF2. Other residues, or fragments that don't reach bare C, can still shut the face, so that is no sign of stability either. Near or below the simulated amounts of C*, DFT's layers rebuild the face or react, so their saturation is unsure, and a real face may go on reacting.", "rev-vdW-DF2": 0.0, "r²SCAN+rVV10": 0.0, "optB88-vdW": 0.0, "RPBE": 0.0}, {"member": "Ti(N(CH3)2)4", "note": "The precursor's carbon has no sink in the model's main runs, so any that stays shuts the face, and limits the growth by assumption. A lack of deposition by the precursor alone, or a window's upper end, is therefore no sign that it's stable. In the other limit, if its carbon can also become graphite with no barrier, which may be too easy, the precursor alone still stops up to 650 °C in rev-vdW-DF2. Other residues, or fragments that don't reach bare C, can still shut the face, so that is no sign of stability either. Near or below the simulated amounts of C*, DFT's layers rebuild the face or react, so their saturation is unsure, and a real face may go on reacting.", "rev-vdW-DF2": 0.0, "r²SCAN+rVV10": 0.0, "optB88-vdW": 0.0, "RPBE": 0.0}, {"member": "TiBr4", "note": "TiBr3 leaves as fast as its vapour pressure in the model allows at 200 °C in r²SCAN+rVV10; 200 to 225 °C in optB88-vdW. That rate is an upper bound, and the pressure can be several powers of ten off, so any etching, onset or end of growth there is unsure. Up to 400 °C the film is etched as TiBr3 in only some functionals (175 to 400 °C in RPBE), so that may be their error. At 175 °C that gas's vapour pressure is about 1e-5 Pa in rev-vdW-DF2, 1e-6 Pa in r²SCAN+rVV10, 1e-6 Pa in optB88-vdW and 1e11 Pa in RPBE. Near or below the simulated amounts of C*, DFT's layers rebuild the face or react, so their saturation is unsure, and a real face may go on reacting.", "rev-vdW-DF2": 0.0, "r²SCAN+rVV10": 0.0, "optB88-vdW": 0.0, "RPBE": 0.0}, {"member": "TiCl4", "note": "TiCl3 leaves as fast as its vapour pressure in the model allows at 175 to 200 °C in rev-vdW-DF2; 200 °C in r²SCAN+rVV10; 225 °C in optB88-vdW. That rate is an upper bound, and the pressure can be several powers of ten off, so any etching, onset or end of growth there is unsure. Up to 400 °C the film is etched as TiCl3 in only some functionals (175 to 400 °C in RPBE), so that may be their error. At 175 °C that gas's vapour pressure is about 1e-6 Pa in rev-vdW-DF2, 1e-7 Pa in r²SCAN+rVV10, 1e-7 Pa in optB88-vdW and 1e9 Pa in RPBE. Near or below the simulated amounts of C* and Cl*, DFT's layers rebuild the face or react, so their saturation is unsure, and a real face may go on reacting.", "rev-vdW-DF2": 0.0, "r²SCAN+rVV10": 0.0, "optB88-vdW": 0.0, "RPBE": 0.0}, {"member": "TiCpCl3", "note": "The precursor's carbon has no sink in the model's main runs, so any that stays shuts the face, and limits the growth by assumption. A lack of deposition by the precursor alone, or a window's upper end, is therefore no sign that it's stable. In the other limit, if its carbon can also become graphite with no barrier, which may be too easy, the precursor alone first goes on depositing at 425 °C in rev-vdW-DF2. Only bare C atoms and chains become graphite, so any other fragments can jam the face, and delay that by over 100 K. Near or below the simulated amounts of C*, DFT's layers rebuild the face or react, so their saturation is unsure, and a real face may go on reacting.", "rev-vdW-DF2": 0.0, "r²SCAN+rVV10": 0.0, "optB88-vdW": 0.0, "RPBE": 0.0}, {"member": "TiF4", "note": "AlF or AlF3 or TiF3 leaves as fast as its vapour pressure in the model allows at 275 to 300 and 375 °C in rev-vdW-DF2; 375 to 450 and 500 to 600 °C in r²SCAN+rVV10; 325 to 400 °C in optB88-vdW. That rate is an upper bound, and the pressure can be several powers of ten off, so any etching, onset or end of growth there is unsure. Up to 400 °C the film is etched as TiF3 in only some functionals (250 to 400 °C in RPBE), so that may be their error. At 250 °C that gas's vapour pressure is about 1e-7 Pa in rev-vdW-DF2, 1e-10 Pa in r²SCAN+rVV10, 1e-9 Pa in optB88-vdW and 1e1 Pa in RPBE. Near or below the simulated amounts of C*, DFT's layers rebuild the face or react, so their saturation is unsure, and a real face may go on reacting.", "rev-vdW-DF2": 0.0, "r²SCAN+rVV10": 0.0, "optB88-vdW": 0.0, "RPBE": 0.0}, {"member": "TiI4", "note": "TiI3 (which is assumed to be as volatile as TiBr3) leaves as fast as its vapour pressure in the model allows at 200 to 225 °C in r²SCAN+rVV10; 200 to 225 °C in optB88-vdW. That rate is an upper bound, and the pressure can be several powers of ten off, so any etching, onset or end of growth there is unsure. Near or below the simulated amounts of C*, DFT's layers rebuild the face or react, so their saturation is unsure, and a real face may go on reacting.", "rev-vdW-DF2": 0.0, "r²SCAN+rVV10": 0.0, "optB88-vdW": 0.0, "RPBE": 0.0}], "agreement": {"margin": 25.0, "all methods but RPBE": {"on_each_member's_sign": {"agree": 0, "disagree": 0, "too_close_to_tell": 11}, "on_each_pair's_order": {"agree": 0, "disagree": 0, "too_close_to_tell": 55}}, "all methods": {"on_each_member's_sign": {"agree": 0, "disagree": 0, "too_close_to_tell": 11}, "on_each_pair's_order": {"agree": 0, "disagree": 0, "too_close_to_tell": 55}}, "r²SCAN+rVV10 against rev-vdW-DF2": {"on_each_member's_sign": {"agree": 0, "disagree": 0, "too_close_to_tell": 11}, "on_each_pair's_order": {"agree": 0, "disagree": 0, "too_close_to_tell": 55}, "mean_difference": 0.0, "mean_absolute_difference_as_percent_of_the_mean_size": null, "mean_absolute_difference_in_changes_between_members_as_percent_of_their_mean_size": null}, "optB88-vdW against rev-vdW-DF2": {"on_each_member's_sign": {"agree": 0, "disagree": 0, "too_close_to_tell": 11}, "on_each_pair's_order": {"agree": 0, "disagree": 0, "too_close_to_tell": 55}, "mean_difference": 0.0, "mean_absolute_difference_as_percent_of_the_mean_size": null, "mean_absolute_difference_in_changes_between_members_as_percent_of_their_mean_size": null}, "RPBE against rev-vdW-DF2": {"on_each_member's_sign": {"agree": 0, "disagree": 0, "too_close_to_tell": 11}, "on_each_pair's_order": {"agree": 0, "disagree": 0, "too_close_to_tell": 55}, "mean_difference": 0.0, "mean_absolute_difference_as_percent_of_the_mean_size": null, "mean_absolute_difference_in_changes_between_members_as_percent_of_their_mean_size": null}}}]}